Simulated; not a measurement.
{"series": "Adsorption of CF4 on bixbyite Y₂O₃(111)", "what_changes": "how the surface is ended", "about": "These values are gathered from the members' own records, and the series may have further members that aren't given here. A pair of members is compared in the methods that have both. The methods disagree on it if two put it in opposite orders, each by more than any stated margin, and it's otherwise too close to tell if one is within that margin. Signs are counted likewise. A percentage is null where the mean size is within the margin. Agreement between methods doesn't show that they're right.", "quantities": [{"quantity": "adsorption energy, in eV", "methods_and_checks": ["Plane-wave PAW DFT, with one adsorbate in a periodic slab's cell. A learned potential proposed the poses, r²SCAN+rVV10 relaxed the best, and the other functionals took its lowest structure, which they relaxed again on metals and left as it was elsewhere, so another form may be lower in them. Each value is for the lowest structure found in which the adsorbate stays whole, counted from the clean slab and the free adsorbate, and is negative for binding. A member that reacted in every start, or in effect in its lowest structure, is missing. Reactions weren't searched for and no barrier was calculated, so a member with no remark on a lower product may be only metastable too. Members can also differ in their cell, as each one's coverage shows, and unlike surfaces in their slab's thickness and in how fully they're ended."], "members": [{"member": "bare bixbyite Y₂O₃(111)", "note": "0.5 per nm²; F bonded to the surface's Y at 2.78 Å; its class is unchecked against measurements", "r²SCAN+rVV10": -0.42, "rev-vdW-DF2": -0.28, "RPBE-D3": -0.14, "HSE06-D3": -0.32, "ωB97M-V": -0.4}, {"member": "fluorinated bixbyite Y₂O₃(111), with 3.1 bridging F per nm²", "note": "0.5 per nm²; F bonded to the surface's Y at 2.78 Å; its class is unchecked against measurements", "r²SCAN+rVV10": -0.46, "rev-vdW-DF2": -0.31, "RPBE-D3": -0.18, "HSE06-D3": -0.35, "ωB97M-V": -0.44}, {"member": "hydroxylated bixbyite Y₂O₃(111), with 3.1 bridging OH per nm²", "note": "0.5 per nm²; F bonded to the surface's Y at 2.84 Å; its class is unchecked against measurements", "r²SCAN+rVV10": -0.4, "rev-vdW-DF2": -0.24, "RPBE-D3": -0.11, "HSE06-D3": -0.28, "ωB97M-V": -0.37}], "agreement": {"margin": 0.05, "all methods": {"on_each_member's_sign": {"agree": 3, "disagree": 0}, "on_each_pair's_order": {"agree": 1, "disagree": 0, "too_close_to_tell": 2}}, "rev-vdW-DF2 against r²SCAN+rVV10": {"on_each_member's_sign": {"agree": 3, "disagree": 0}, "on_each_pair's_order": {"agree": 1, "disagree": 0, "too_close_to_tell": 2}, "mean_difference": 0.15, "mean_absolute_difference_as_percent_of_the_mean_size": 35.2, "mean_absolute_difference_in_changes_between_members_as_percent_of_their_mean_size": null}, "RPBE-D3 against r²SCAN+rVV10": {"on_each_member's_sign": {"agree": 3, "disagree": 0}, "on_each_pair's_order": {"agree": 1, "disagree": 0, "too_close_to_tell": 2}, "mean_difference": 0.283, "mean_absolute_difference_as_percent_of_the_mean_size": 66.4, "mean_absolute_difference_in_changes_between_members_as_percent_of_their_mean_size": null}, "HSE06-D3 against r²SCAN+rVV10": {"on_each_member's_sign": {"agree": 3, "disagree": 0}, "on_each_pair's_order": {"agree": 1, "disagree": 0, "too_close_to_tell": 2}, "mean_difference": 0.11, "mean_absolute_difference_as_percent_of_the_mean_size": 25.8, "mean_absolute_difference_in_changes_between_members_as_percent_of_their_mean_size": null}, "ωB97M-V against r²SCAN+rVV10": {"on_each_member's_sign": {"agree": 3, "disagree": 0}, "on_each_pair's_order": {"agree": 1, "disagree": 0, "too_close_to_tell": 2}, "mean_difference": 0.0233, "mean_absolute_difference_as_percent_of_the_mean_size": 5.5, "mean_absolute_difference_in_changes_between_members_as_percent_of_their_mean_size": null}}}]}